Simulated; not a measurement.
{"property": "energy of slip along a plane", "host": "AlSb", "host_structure": "zinc-blende", "slip": "slip by 1/6[1 1 -2] on (1 1 1), in the glide set", "condition": "+3% of normal strain", "series": ["The slip by 1/6[1 1 -2] on (1 1 1), in the glide set in zinc-blende AlSb, by normal strain"], "definition": "It's the generalised stacking-fault energy: the excess over the perfect crystal, for each unit of area, as the crystal above a plane slips on that below. Its highest value is the unstable fault energy, and isn't a dislocation's Peierls barrier. On the straight path the atoms and the cell relax only along the normal. No atom relaxes along the vector, and the plane keeps its smallest cell, so a lower route may exist. The strain lies along the normal, with the plane's lattice held. Every functional's energy is at r²SCAN's constant normal stress, and counts the work done against that, which is most of the strain's effect, so their agreement on it says little.", "method": "r²SCAN, with plane waves and PAW, in a leaning periodic cell of 12 atoms with no vacuum, and one slip plane in its 22 Å. The learned potential PET-MAD mapped 99 shifts, up to 0.9 Å to either side of the straight path, in the unstrained neutral crystal. It found no route over 4% lower, and r²SCAN's top fell by under 2% when it was shaken and freed sideways. The plane waves faded out smoothly about a cutoff of 300 eV, with Gaussian smearing of 0.05 eV, and energies are taken to zero width. It was relaxed on 6×6×1 k-points, and its energy is on 11×11×1. The DFT code's search for lower electronic states ran on each final structure, and included magnetic ones. HSE06, PBEsol and LDA repeated the highest points and the end as single points on r²SCAN's structures, at 300, 300 and 300 eV. The structures were scaled by 0.997 for PBEsol and 0.989 for LDA, which brings the pure host to that functional's own volume. HSE06 took the coarser mesh, and its energies add r²SCAN's change from that to the finer one. There is no spin–orbit coupling, and no vibration or temperature. Neighbours are listed out to 3.26 Å, or to 1.22 times the nearest one's distance if that is more.", "known_errors": "The energy of slip hasn't been checked against measurements. Cells half as long again moved six curves' tops by 0.3% on average. A search on a wider grid, with about four times the points, found no lower unbroken path for any of 20 curves drawn at random. The effect of strain or of carriers hasn't been checked against measurements.", "geometry_r2SCAN": {"vector_in_the_printed_cells_ang": [2.184, 1.261, 0.0], "its_length_ang": 2.522, "gap_between_the_atomic_planes_ang": 0.946}, "straight_path": {"highest_energy_mJ_per_m2": {"r2SCAN": 1047, "HSE06": 1059, "PBEsol": 1006, "LDA": 1035}, "its_share_of_the_vector": 0.5, "steepest_slope_r2SCAN_GPa": 13.74, "curve_r2SCAN": {"share_of_the_vector": [0.1, 0.2, 0.3, 0.4, 0.5, 0.6, 0.7, 0.8, 0.9, 1.0], "energy_mJ_per_m2": [170, 503, 801, 986, 1047, 990, 809, 516, 188], "restoring_stress_GPa": [11.67, 13.44, 9.78, 4.85, 0.07, -4.67, -9.58, -13.23, -11.51, 0.0], "expansion_along_the_normal_ang": [0.04, 0.11, 0.19, 0.24, 0.26, 0.24, 0.19, 0.13, 0.06, 0.02], "gap_on_the_mesh_eV": [1.15, 0.54, 0.19, 0.08, 0.04, 0.06, 0.17, 0.48, 1.04, 1.52], "shortest_distance_across_the_plane_ang": ["Sb–Al 2.60", "Sb–Al 2.56", "Sb–Al 2.55", "Sb–Al 2.54", "Sb–Al 2.54", "Sb–Al 2.54", "Sb–Al 2.55", "Sb–Al 2.56", "Sb–Al 2.61", "Sb–Al 2.69"]}, "at_the_highest_point_r2SCAN": {"on_the_coarser_mesh_mJ_per_m2": 1047, "nearest_inequivalent_atoms": [{"element": "Sb", "height_ang": -4.28, "neighbours_ang": "3 Al at 2.693, 1 Al at 2.722", "bader_charge_e": -1.78}, {"element": "Al", "height_ang": -3.33, "neighbours_ang": "1 Sb at 2.683, 3 Sb at 2.693", "bader_charge_e": 1.82}, {"element": "Sb", "height_ang": -0.65, "neighbours_ang": "2 Al at 2.542, 1 Al at 2.683", "bader_charge_e": -1.78}, {"element": "Al", "height_ang": 0.65, "neighbours_ang": "2 Sb at 2.542, 1 Sb at 2.695", "bader_charge_e": 1.76}, {"element": "Sb", "height_ang": 3.34, "neighbours_ang": "4 Al at 2.694", "bader_charge_e": -1.81}, {"element": "Al", "height_ang": 4.29, "neighbours_ang": "3 Sb at 2.694, 1 Sb at 2.721", "bader_charge_e": 1.8}], "cell_ang": [[4.368, 0.0, 0.0], [2.184, 3.783, 0.0], [1.092, 0.631, 22.301]], "atoms_ang": ["Al 2.184 1.261 0.361", "Sb 2.184 1.261 3.082", "Al 4.368 2.522 4.032", "Sb 4.368 2.522 6.754", "Al 6.553 3.783 7.698", "Sb 6.553 3.783 10.381", "Al 3.276 1.892 11.681", "Sb 3.276 1.892 14.375", "Al 5.461 3.153 15.322", "Sb 5.461 3.153 18.042", "Al 1.092 0.631 18.992", "Sb 1.092 0.631 21.713"]}}, "perfect_crystal_r2SCAN": {"space_group": "F-43m (216)", "unstrained_cell_to_which_the_indices_refer": {"a_ang": 6.178, "b_ang": 6.178, "c_ang": 6.178, "alpha": 90.0, "beta": 90.0, "gamma": 90.0}, "bulk_modulus_at_fixed_shape_and_sites_GPa": 56, "unstrained_gap_eV": 1.5, "stress_xx_yy_zz_GPa_tension_positive": [0.8, 0.8, 3.1], "atoms": [{"element": "Al", "neighbours_ang": "3 Sb at 2.694, 1 Sb at 2.728", "bader_charge_e": 1.79}, {"element": "Sb", "neighbours_ang": "3 Al at 2.694, 1 Al at 2.728", "bader_charge_e": -1.79}]}, "run_times": ["r²SCAN relaxation of the perfect crystal, in the DFT code (2 atoms): 8 s on 8 vCPUs (AMD EPYC).", "a search of paths of slip on the learned potential PET-MAD (8 atoms): 14 s on 16 vCPUs (AMD EPYC).", "r²SCAN single points of the perfect crystal, in the DFT code (12 atoms): 12 s on 8 vCPUs (AMD EPYC 9755).", "r²SCAN relaxations and single points along a slip, in the DFT code, 2 runs (12 atoms): 56 to 271 s each on 16 vCPUs (Intel Xeon, Intel Xeon Platinum 8488C).", "HSE06 single points on r²SCAN's structures, in the DFT code (12 atoms): 78 s on 16 vCPUs (Intel Xeon).", "PBEsol search for the perfect crystal's volume, in the DFT code (2 atoms): 4 s on 8 vCPUs (AMD EPYC).", "PBEsol single points on r²SCAN's structures, in the DFT code (12 atoms): 23 s on 16 vCPUs (Intel Xeon 6975P-C).", "LDA search for the perfect crystal's volume, in the DFT code (2 atoms): 4 s on 8 vCPUs (AMD EPYC).", "LDA single points on r²SCAN's structures, in the DFT code (12 atoms): 23 s on 16 vCPUs (Intel Xeon 6975P-C)."]}